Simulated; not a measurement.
{"material": "P-6m2 TaN(11-20) on P6₃mc ZnO(11-20)", "family": "metals on semiconductors and insulators", "design": {"substrate": "ZnO", "film": "TaN P-6m2", "fit": 1}, "method": "One abrupt interface between two stoichiometric slabs in vacuum, at 0 K, with the film strained to the substrate. Indices are on the axes of each space group's standard setting. Each crystal was relaxed beforehand in r²SCAN+rVV10 in VASP. The learned potential PET-MAD ranked its faces and endings, and with D3 chose the arrangement, and but for magnetic metals and some other magnets set the film's thinning and inner displacements and each slab's far face, which DFT holds as they are. r²SCAN+rVV10 in our DFT code (PAW, 480 eV, dipole correction) relaxed up to 6 Å on each side of the interface, and the same atoms of each slab alone, for up to three pairs of endings. The values are those of the pair with the highest work of separation less the cost of its two cuts, which is the potential's less what the bare slabs gain in DFT. Band edges are those of the unstrained bulk crystals in HSE06, plus any spin–orbit shift from r²SCAN in VASP, lined up by the atoms' potentials in each slab's middle, and followed to the interface along any field there.", "check_against_measurements": {"summary": "The barriers were compared with published measurements on 249 pairs, whatever face was measured and with a pair's two barriers related by its measured gap, and were 0.45 eV off for electrons and 0.53 for holes (root mean square), with the largest misses on wide gaps. Their differences between two substrates under one metal beat predicting none, though for electrons only narrowly without the gaps of over 5 eV, but those between two metals on one substrate didn't: they were 0.44 eV off against 0.38, though 70% of those measured at 0.2 eV or more had the right sign. The works were compared with those of 62 pairs, mostly from liquid drops on ceramics or glass and then raised by 28% (the median by which the solid metals' calculated surface energies exceed their liquids' measured surface tensions), and were 0.76 J/m² too high on average, most of all on nitrides, SiC and diamond, and their differences were worse than predicting none (1.04 against 0.54 J/m²). The dipole is unchecked. Where two metals' barriers were calculated to differ by 0.65 eV or more, the measured difference was typically a third of that, so a ranking of metals is the calculation's, and may not hold in real contacts. The 25 electron barriers that were calculated at 0.6 eV or less, with 1.5 eV or more for holes, were 0.5 eV too low on average. About a fifth of the library was added after this comparison: most of its magnets, ordered alloys and semimetals, every crystal of over 24 atoms, and those with Pr, Nd or a noble gas. Eleven electron barriers with those metals, seven of them Cr's, were then 0.77 eV off, or 0.43 without Cr on BN, which was 2.2 eV too low. Three more were stopped unfinished.", "properties": {"electron barrier": {"bar": "missed, with an error in a change of substrate of 0.63 eV, against a bar of 0.40 and 1.31 for predicting no change", "least_change_taken_as_resolved": "0.65 eV"}, "hole barrier": {"bar": "missed, with an error in a change of substrate of 0.80 eV, against a bar of 0.40 and 1.71 for predicting no change", "least_change_taken_as_resolved": "0.8 eV"}}, "failed": {"a barrier's change between two metals on one substrate": "an error of 0.44 eV, against a bar of 0.40 and 0.38 for predicting no change", "work of separation": "an error in a change of 1.04 J/m², against a bar of 0.45 and 0.54 for predicting no change"}}, "known_limit": "Against measurements of liquid metals on crystals with a gap, this method's works of separation did worse than predicting no change. They are those of ideal, clean faces, and can be many times the measured ones, above all on diamond, SiC and nitrides.", "warnings": ["Nothing tests how far the two crystals would react in time, or whether this interface could be grown. Other faces, endings or oxygen contents can give very different values."], "caution": "Some of these results are doubtful; see the notes after them.", "substrate": {"formula": "ZnO", "space_group": "P6_3mc", "lattice_lengths_A": [3.232, 3.232, 5.202], "face": "(11-20)", "cells_in_the_ending": 1, "outer_planes_before_relaxing": "Zn₂O₂, Zn₂O₂ at 1.6 Å", "on_the_relaxed_bare_face": "each element's outermost atom lies at a depth of 0.0 Å for O and 0.2 Å for Zn", "hse06_gap_eV": 2.52, "r2scan_rvv10_gap_without_spin_orbit_coupling_eV": 1.19, "spin_orbit_coupling_included": true, "bare_ionisation_energy_eV": 7.14, "bare_electron_affinity_eV": 4.62}, "film": {"formula": "TaN", "space_group": "P-6m2", "lattice_lengths_A": [2.931, 2.931, 2.881], "face": "(11-20)", "cells_in_the_ending": 1, "outer_planes_before_relaxing": "TaN, TaN at 1.5 Å, TaN at 2.9 Å", "on_the_relaxed_bare_face": "each element's outermost atom lies at a depth of 0.0 Å for Ta and 0.1 Å for N", "note": "The lattice lengths are the unstrained crystal's, and the bare levels the strained film's.", "bare_work_function_eV": 4.9}, "fit": "2 cells of TaN(11-20) on 1 of ZnO(11-20), with [1-100] along [0001], in 29.1 Å² and 88 atoms; the film is strained by +2.5% and −2.8% in the plane and +0.0% along its normal", "values": {"electron_barrier_eV": -0.05, "hole_barrier_eV": 2.57, "work_of_separation_J_per_m2": 2.71, "shortest_distance_across_A": 2.01, "interface_dipole_eV": 0.33}, "standard_errors": {"electron_barrier_eV": 0.2, "hole_barrier_eV": 0.2, "interface_dipole_eV": 0.2}, "definitions": {"electron_barrier_eV": "The substrate's conduction edge less the Fermi level.", "hole_barrier_eV": "The Fermi level less the substrate's valence edge.", "work_of_separation_J_per_m2": "The energy to part the interface into two relaxed slabs, with the film still strained.", "shortest_distance_across_A": "The shortest distance between an atom of the substrate and one of the film.", "interface_dipole_eV": "How far joining raises the film's levels against the substrate's, from where a common vacuum level puts them.", "standard_errors": "Rough allowances for tied endings, a field in a slab, charge in r²SCAN's bands or a semimetal's gap on the k-mesh. They aren't statistical, and leave out the method's own error."}, "search": ["the learned potential PET-MAD, with D3's dispersion, relaxed 32 placings, and has a work of separation of 2.96 J/m² for this one", "ZnO ends, before relaxing and in one cell of its face, in Zn₂O₂, Zn₂O₂ at 1.6 Å", "TaN ends, before relaxing and in one cell of its face, in TaN, TaN at 1.5 Å, TaN at 2.9 Å"], "other_endings": [], "bonding": "shortest distance across 2.01 Å (N–Zn, the film's atom first); contacts within 1.17 times their covalent radii and 0.7 Å of both atoms' shortest: N–Zn 3.4 per nm² at 2.01 Å, Ta–O 10.3 per nm² at 2.08–2.28 Å, Ta–Zn 3.4 per nm² at 2.65 Å", "structure": {"cell_A": [[5.202, 0.0, 0.0], [0.0, 5.598, 0.0], [0.0, 0.0, 46.08]], "symbols": "Zn Zn O O Zn Zn O O Zn Zn O O Zn Zn O O Zn Zn O O Zn Zn O O Zn Zn O O Zn Zn O O Zn Zn O O Zn Zn O O Zn Zn O O Zn Zn O O Zn Zn O O Zn Zn O O Ta N Ta N Ta N Ta N Ta N Ta N Ta N Ta N Ta N Ta N Ta N Ta N Ta N Ta N Ta N Ta N", "substrate_atoms": 56, "positions_from_the_learned_potential_A": [[5.06, 0.71, 6.91], [2.47, 4.9, 6.91], [3.24, 0.98, 6.66], [0.64, 4.63, 6.66], [5.2, 3.69, 8.23], [2.6, 1.91, 8.23], [3.23, 3.76, 8.28], [0.63, 1.84, 8.28], [5.19, 0.92, 9.91], [2.59, 4.68, 9.91], [3.22, 0.95, 9.88], [0.62, 4.65, 9.88], [0.0, 3.73, 11.5], [2.6, 1.87, 11.5], [3.23, 3.73, 11.5], [0.63, 1.87, 11.5], [0.0, 0.93, 13.12], [2.6, 4.66, 13.12], [3.23, 0.93, 13.12], [0.63, 4.66, 13.12], [0.0, 3.73, 14.73], [2.6, 1.87, 14.73], [3.23, 3.73, 14.73], [0.63, 1.87, 14.73], [0.0, 0.93, 16.35], [2.6, 4.66, 16.35], [3.23, 0.93, 16.35], [0.63, 4.66, 16.35], [0.0, 3.73, 17.97], [2.6, 1.87, 17.97], [3.23, 3.73, 17.97], [0.63, 1.87, 17.97], [0.0, 0.93, 19.58], [2.6, 4.66, 19.58], [3.23, 0.93, 19.58], [0.63, 4.66, 19.58], [0.0, 3.73, 21.2], [2.6, 1.87, 21.2], [3.23, 3.73, 21.2], [0.63, 1.87, 21.2], [5.19, 0.95, 22.81], [2.58, 4.68, 22.75], [3.21, 0.93, 22.82], [0.61, 4.68, 22.83], [0.01, 3.77, 24.47], [2.52, 1.86, 24.38], [3.25, 3.67, 24.31], [0.55, 1.88, 24.5], [4.98, 0.95, 26.02], [2.67, 4.61, 25.86], [3.02, 0.9, 26.05], [0.68, 4.78, 26.03], [1.09, 4.47, 27.99], [2.03, 1.79, 27.47], [3.1, 3.45, 27.35], [5.17, 1.73, 27.9], [1.64, 3.31, 39.42], [0.13, 4.71, 39.37], [4.39, 3.31, 38.08], [2.65, 4.7, 38.08], [1.77, 3.31, 36.57], [0.03, 4.7, 36.56], [4.37, 3.31, 35.12], [2.65, 4.71, 35.12], [1.77, 3.31, 33.65], [0.04, 4.7, 33.66], [4.36, 3.3, 32.18], [2.64, 4.69, 32.21], [1.77, 3.31, 30.69], [0.0, 4.7, 30.73], [4.19, 3.3, 29.1], [2.71, 4.77, 29.44], [1.64, 0.51, 39.42], [0.13, 1.91, 39.37], [4.39, 0.51, 38.08], [2.65, 1.9, 38.08], [1.77, 0.51, 36.57], [0.03, 1.91, 36.56], [4.37, 0.51, 35.12], [2.65, 1.91, 35.12], [1.77, 0.51, 33.65], [0.05, 1.91, 33.66], [4.37, 0.51, 32.21], [2.64, 1.92, 32.21], [1.77, 0.5, 30.75], [0.03, 1.91, 30.7], [4.32, 0.49, 29.33], [2.65, 1.83, 29.39]], "relaxed_positions_A": [[5.06, 0.71, 6.91], [2.47, 4.9, 6.91], [3.24, 0.98, 6.66], [0.64, 4.63, 6.66], [5.2, 3.69, 8.23], [2.6, 1.91, 8.23], [3.23, 3.76, 8.28], [0.63, 1.84, 8.28], [5.19, 0.92, 9.91], [2.59, 4.68, 9.91], [3.22, 0.95, 9.88], [0.62, 4.65, 9.88], [0.0, 3.73, 11.5], [2.6, 1.87, 11.5], [3.23, 3.73, 11.5], [0.63, 1.87, 11.5], [0.0, 0.93, 13.12], [2.6, 4.66, 13.12], [3.23, 0.93, 13.12], [0.63, 4.66, 13.12], [0.0, 3.73, 14.73], [2.6, 1.87, 14.73], [3.23, 3.73, 14.73], [0.63, 1.87, 14.73], [0.0, 0.93, 16.35], [2.6, 4.66, 16.35], [3.23, 0.93, 16.35], [0.63, 4.66, 16.35], [0.0, 3.73, 17.97], [2.6, 1.87, 17.97], [3.23, 3.73, 17.97], [0.63, 1.87, 17.97], [0.0, 0.93, 19.58], [2.6, 4.66, 19.58], [3.23, 0.93, 19.58], [0.63, 4.66, 19.58], [0.0, 3.73, 21.2], [2.6, 1.87, 21.2], [3.23, 3.73, 21.2], [0.63, 1.87, 21.2], [5.19, 0.96, 22.83], [2.58, 4.69, 22.76], [3.21, 0.94, 22.82], [0.61, 4.69, 22.81], [0.02, 3.78, 24.47], [2.53, 1.86, 24.41], [3.26, 3.67, 24.28], [0.56, 1.89, 24.5], [5.01, 0.96, 26.07], [2.69, 4.61, 25.85], [3.06, 0.9, 26.05], [0.69, 4.8, 26.0], [1.13, 4.35, 27.95], [2.11, 1.73, 27.55], [2.95, 3.47, 27.39], [5.21, 1.71, 27.96], [1.65, 3.3, 39.49], [0.14, 4.7, 39.44], [4.39, 3.3, 38.15], [2.66, 4.7, 38.15], [1.78, 3.3, 36.64], [0.04, 4.7, 36.63], [4.37, 3.3, 35.19], [2.66, 4.7, 35.19], [1.78, 3.3, 33.72], [0.05, 4.7, 33.73], [4.38, 3.3, 32.24], [2.64, 4.69, 32.28], [1.78, 3.31, 30.75], [0.05, 4.7, 30.8], [4.26, 3.31, 29.24], [2.77, 4.78, 29.54], [1.65, 0.5, 39.49], [0.14, 1.9, 39.44], [4.39, 0.51, 38.15], [2.66, 1.9, 38.15], [1.78, 0.5, 36.64], [0.04, 1.9, 36.63], [4.37, 0.5, 35.19], [2.66, 1.9, 35.19], [1.78, 0.5, 33.73], [0.05, 1.9, 33.73], [4.39, 0.5, 32.27], [2.64, 1.92, 32.26], [1.82, 0.5, 30.81], [0.06, 1.91, 30.77], [4.36, 0.46, 29.39], [2.71, 1.83, 29.47]], "largest_force_eV_per_A": 0.071}, "notes_on_the_results": {"warnings": ["The Fermi level has reached r²SCAN's own conduction band, whose carriers hold it back, so the barriers are less sure. The edges are read just behind the relaxed atoms.", "A negative barrier's size isn't reliable, since the edges were corrected after the charge had settled, and the k-mesh misses the band's extremum. It means that there is little or no barrier, and that the other is about the gap.", "The joined cell has rearranged, moving an atom of Zn in ZnO by 1.3 Å, and another search could end elsewhere."]}, "run_times": ["structure search with the learned potential PET-MAD and D3 (88 atoms): 207 s on 16 vCPUs (AMD EPYC).", "r²SCAN+rVV10 potentials and edges of a bulk crystal in our DFT code (4 atoms): 4 s on 16 vCPUs (AMD EPYC).", "HSE06 band edges of a bulk crystal in our DFT code (4 atoms): 13 s on 16 vCPUs (Intel Xeon).", "r²SCAN+rVV10 relaxation of a slab in our DFT code, 3 runs (32 to 88 atoms): 44 to 491 s each on 16 vCPUs (AMD EPYC, Intel Xeon).", "r²SCAN+rVV10 single point of a slab in our DFT code, 3 runs (32 to 88 atoms): 34 to 182 s each on 16 vCPUs (AMD EPYC, Intel Xeon)."]}